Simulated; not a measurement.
{"formula": "Fr2Ni3S4", "space_group": "Fmmm", "property": "Bader charges", "method": {"name": "r²SCAN+rVV10, with Bader's analysis of the density", "program": "our DFT code", "known_error": "In our tests on over 100 crystals, our DFT code's and VASP's mean charges of an element differed by 0.01 e in the median, and by about 0.3 e at most, in perchlorates, where our DFT code's match a calculation with all the electrons."}, "notes": ["A Bader charge is not an oxidation state: in a salt it's usually smaller, and in an alloy it also counts how the atoms share the space.", "Our own script averages the atoms' charges, and gives any maximum of the density on a bond between two like atoms of a non-metal or metalloid to those atoms.", "The values leave out spin–orbit coupling.", "The remaining notes are on the crystal's structure and ground state.", "Nearly all the compounds of Fr from which the hull is built are copies of like elements' compounds, so a missing competing phase is likelier than usual.", "The gap in r²SCAN+rVV10 is typically 20 to 30% too narrow, by our tests."], "structure": {"cell": {"a": 5.925, "b": 10.05, "c": 14.883}, "sites": [["Fr", "8i", 0, 0, 0.3357], ["Ni", "4a", 0, 0, 0], ["Ni", "8e", 0.25, 0.25, 0], ["S", "16m", 0, 0.1677, 0.095]], "relaxed_in": "r²SCAN+rVV10", "starting_structure": "a guess, made by putting other elements into another crystal's structure, with its cell estimated from like compounds, by learned potentials and a fit to DFT's volumes"}, "values": {"mean_charges_e": {"Fr": 0.8, "Ni": 0.49, "S": -0.77}, "mean_basin_volumes_Å3": {"Fr": 39.0, "Ni": 13.6, "S": 25.6}}, "ground_state": {"method": "r²SCAN+rVV10", "program": "our DFT code", "energy_above_hull_meV_per_atom": 0, "magnetic_order": "none"}, "run_times": {"this_property": ["Our DFT code, r²SCAN+rVV10 single point with Bader charges (9 atoms, 192 k-points): 21 s on 4 vCPUs (AMD EPYC)."]}}